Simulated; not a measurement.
{"formula": "EuReH9", "space_group": "Cmcm", "property": "effective masses", "method": {"name": "r²SCAN without spin–orbit coupling or phonons, as the bare bands' conductivity masses, averaged over each edge's carriers at 300 K", "program": "The DFT code and BoltzTraP2 26.3.1", "known_error": "We have no test on magnets or on bands as narrow as its holes', whose masses depend strongly on the functional, and whose real carriers often hop as small polarons."}, "notes": ["A carrier's mass is the harmonic mean over directions.", "The distance to the next band is the least at one k-point, among the states within 0.1 eV of the edge.", "A density-of-states mass is that of one band with both spins which would hold as many carriers.", "Spin–orbit coupling on its heavy atoms can change the masses markedly.", "The moments are held in their order, which a real crystal may have lost at 300 K. Another order, even of nearly the same energy, can halve or double a heavy mass.", "r²SCAN puts europium's filled 4f states too high, so the holes here may be theirs where a real crystal's aren't.", "The remaining notes are on the crystal's structure and ground state.", "r²SCAN can make the volume of a compound of divalent Eu 5% too small.", "r²SCAN puts europium's filled 4f states too high, so the real gap may be much wider than r²SCAN's.", "With spin–orbit coupling a gap in r²SCAN is usually too narrow, so it needn't be nearer the real one than the gap without.", "r²SCAN can choose the wrong magnetic order, or give one to a crystal that really has none."], "caution": "Some of these results are doubtful; see the notes after them.", "values": {"electron_mass_mₑ": 0.94, "electron_masses_by_direction_mₑ": {"along c": 0.62, "along b": 1.0, "along a": 1.8}, "electron_density_of_states_mass_mₑ": 0.59, "effective_density_of_conduction_states_at_300_K_per_cm3": 1.1e+19, "conduction_bottom_at": "Γ", "distance_to_the_next_conduction_band_of_its_spin_eV": 0.84, "distance_to_the_conduction_bottom_of_the_other_spin_eV": 0.35, "hole_mass_mₑ": 21, "hole_masses_by_direction_mₑ": {"along c": 20, "along a": 21, "along b": 23}, "hole_density_of_states_mass_mₑ": 10, "effective_density_of_valence_states_at_300_K_per_cm3": 8.1e+20, "valence_top_at": "Γ", "distance_to_the_next_valence_band_of_its_spin_eV": 0.0, "distance_to_the_valence_top_of_the_other_spin_eV": "over 3"}, "structure": {"cell": {"a": 4.978, "b": 8.803, "c": 8.8}, "sites": [["Eu", "4a", 0, 0, 0], ["Re", "4c", 0, 0.3342, 0.25], ["H", "4c", 0, 0.1465, 0.25], ["H", "8f", 0, 0.4292, 0.0853], ["H", "8g", 0.2419, 0.4694, 0.25], ["H", "16h", 0.2411, 0.2637, 0.1336]], "relaxed_in": "r²SCAN", "starting_structure": "a guess, made by putting other elements into another crystal's structure, and relaxing or resizing it with learned potentials"}, "ground_state": {"method": "r²SCAN", "program": "dft", "energy_above_hull_meV_per_atom": 0, "magnetic_order": "ferromagnetic", "kind_of_order_is_decided_in_this_method": false}, "notes_on_the_results": {"notes": ["Holes, whose edge lies at Γ: 20.0 mₑ along c, 21.3 along a and 22.9 along b, with a harmonic mean of 21.3. Their density-of-states mass, that of one band with both spins which would hold as many carriers as all their valleys do, is 10.1 mₑ. At the edge's own wavevector, the next band of its spin lies 0.01 eV lower. Among the states within 0.1 eV of the edge, that vertical distance falls to zero. The other spin's edge lies about 3.27 eV lower.", "The gap of these bands, 0.64 eV, is well under HSE06's, 2.52, so their edges may be other states than the real ones, or have other shapes.", "The remaining notes are on the crystal's structure and ground state.", "The magnetic order is undecided, since the lowest states are too close to rank with confidence.", "The gap depends on the order: in r²SCAN and on the same k-points, another state, with opposed spins and no net moment, has a gap that is 0.15 eV wider."]}, "run_times": {"this_property": ["r²SCAN single point with band energies, 5 runs (22 atoms, 240 k-points, spin-polarised): from 23 s (bands at 271 k-points) to 38 s (bands at 320 k-points) on 16 vCPUs (Intel Xeon), summing to 2.5 min.", "BoltzTraP2, band interpolation and Boltzmann transport (22 atoms, 17 bands, 559 irreducible k-points): 13 s on 4 vCPUs (Intel Xeon).", "Together these used 41 vCPU-minutes."]}}